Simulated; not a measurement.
{"what": "the Zr 3d XPS line, atom by atom", "series": ["the Zr 3d line in this stack, by the atom's bonds and depth, with typical atoms of the commonest and the most unlike bondings", "the core lines of amorphous HfO₂ on amorphous SiO₂ and of stacks of the same bonding, by the share of Zr among Hf and Zr"], "stack": "amorphous ZrO₂ on amorphous SiO₂", "model": "The clean cell has 225 atoms and is 11.0 × 11.0 Å in the plane. It repeats 12 Å of amorphous ZrO₂ and 12 Å of amorphous SiO₂, with no vacuum. The periodic stack has 12 Å of amorphous ZrO₂ and 12 Å of amorphous SiO₂, with two abrupt interfaces and no hydrogen. Both glasses were melted and quenched together, with walls to keep their cations from mixing, on the learned potential NEP89, and then annealed on the learned potential PET-MAD, while a restraint kept the layers from polarising along the normal. This one was chosen from 12 that r²SCAN relaxed, by their energies, gaps, built-in fields and odd coordinations. It was made with Hf, of which Zr then replaced all. r²SCAN aged it by keeping whichever of 483 local disturbances lowered it, and relaxed its atoms and its period at a fixed area. It is one model of many possible local structures.", "method": "XPS binding energies by ΔSCF in VASP 6.6.1, with plane waves to 420 eV and PAW potentials, in the screened hybrid HSE06, the meta-GGA r²SCAN and the GGA PBEsol, each self-consistent. A binding energy is the total energy with one core electron taken from one atom, less the ground state's, with the atoms held. The valence electrons relax about the hole. The hole is spherical and has no spin, and the other core electrons are frozen, so there are no multiplets, spin–orbit splittings, satellites or widths. The structures were relaxed beforehand in our DFT code's HSE06. The runs have the one k-point (¼, ¼, ¼). The electron leaves the cell, and the hole's periodic images are removed by this study's own solution of Komsa and Pasquarello's model, with the layers' calculated optical permittivities. That leaves a lone hole at its nearest interface, with the thick layer on each side going on for ever, and with any layer of under 8.5 Å between them as it is. No layer has free carriers. The PAW files are O, Si_GW and Zr_sv. VASP's warning from BRMIX comes once, as a charged cell's run starts from neutral atoms' densities, and is harmless there. Where mixing didn't settle, a run went on by direct minimisation, and any error from FEXCP is that first try's.", "known_errors": "Against measurements, this study's HSE06 values (r²SCAN's at metals) were off on average by 0.32 eV (28.4%) in 55 shifts of atoms at interfaces or defects (with the right sign in 50 of the 51 of 0.3 eV or more), 0.33 eV (12.1%) in 16 shifts between layers (with the right sign in 16 of the 16 of 0.3 eV or more) and 0.42 eV (42% of a typical shift of 1 eV) in 38 lines counted from another element's or from a metal's Fermi level. Our marks are 25% with nine right signs in ten for each of the first two groups, and 0.5 eV for the third. By those, the first misses. Without GeO₂'s values, whose miss led us to change Ge's PAW file, the first group was 0.29 eV (26.6%) off, and the first misses. 49 more measured values have no calculated one. A measured peak's assignment to a bonding is itself often inferred, and some were measured on another shell, as Ga's and Ge's 3d. As a test of the frozen core, HSE06's shifts between gas molecules were set against all-electron ΔSCF in PySCF: Zr 3d was, in one shift, 0.09 eV (4%) too large. In r²SCAN, a cell of twice the area moved six shifts in three clean stacks by up to 0.04 eV (4% of a shift of 1 eV), and a 4 × 4 mesh of k-points by up to 0.01. A shift between two layers includes this model's interface dipole. Its error can only be judged from the band offsets, which have the functional's own error too.", "conventions": "A shift is positive where the binding energy is higher, and counts from a layer's mean line in the clean stack: Zr 3d from that of the amorphous ZrO₂. A mean line is that of the layer's regular inner atoms, with their mean initial state and the mean screening of up to three of them. A shift's initial-state part is that of the core's Kohn–Sham level in the ground state, and its final-state part is the rest, which comes from how the hole is screened. Each binding energy is calculated as a difference from the same line in a gas. A shift uses no measured value. The valence edge of amorphous ZrO₂ is its bulk's, at the layer's middle in the clean stack, in each functional's own bands, and a crystal's includes spin–orbit coupling. Its distance from this cell's last filled level is our DFT code's, with r²SCAN's for PBEsol. A measurement from the Fermi level is higher by that level's height over the edge. An IAO charge is an atom's charge in our DFT code's intrinsic atomic orbitals, in HSE06, without the hole. Atoms keep their numbers in the clean stack. A depth counts from the plane that divides two layers, which an interface's own atoms can lie on either side of. Interface 1 is amorphous ZrO₂ under amorphous SiO₂. Interface 2 is amorphous ZrO₂ over amorphous SiO₂.", "mean_lines": [{"line": "Zr 3d", "layer": "amorphous ZrO₂", "inner_atoms": 24, "of_which_a_hole_counts_in_the_mean": 3, "shift_eV": "the zero", "Zr 3d binding energy from the valence edge of amorphous ZrO₂, less that of gaseous ZrF₄ from the vacuum, eV": {"HSE06": -11.93, "r²SCAN": -11.14, "PBEsol": -10.85}, "standard_deviation_of_their_initial_state_shifts_in_PBEsol_eV": 0.24, "slope_of_the_layer's_initial_state_shifts_along_z_in_PBEsol_eV_per_nm": -0.21, "part of the line that is screening by the other layers, in the continuum model, eV": 0.05}], "atoms_with_a_hole": [{"atom": "Zr18", "place": "6.2 Å into the amorphous ZrO₂ from interface 1", "bonds_angstrom": {"O119": 2.033, "O73": 2.114, "O86": 2.14, "O181": 2.151, "O84": 2.188, "O171": 2.217, "O55": 2.233}, "iao_charge": 1.62, "Zr 3d shift, eV": {"HSE06": -0.04, "r²SCAN": -0.02, "PBEsol": -0.01}, "parts_of_PBEsol's_shift_eV": {"initial_state": 0.03, "final_state": -0.04}}, {"atom": "Zr35", "place": "5.2 Å into the amorphous ZrO₂ from interface 1", "bonds_angstrom": {"O108": 1.965, "O171": 1.983, "O79": 2.006, "O160": 2.085, "O224": 2.115, "O43": 2.818}, "iao_charge": 1.54, "Zr 3d shift, eV": {"HSE06": -0.3, "r²SCAN": -0.29, "PBEsol": -0.27}, "parts_of_PBEsol's_shift_eV": {"initial_state": -0.35, "final_state": 0.08}}, {"atom": "Zr25", "place": "3.0 Å into the amorphous ZrO₂ from interface 1", "bonds_angstrom": {"O78": 2.012, "O64": 2.078, "O177": 2.138, "O100": 2.142, "O114": 2.182, "O220": 2.194, "O198": 2.397}, "iao_charge": 1.54, "Zr 3d shift, eV": {"HSE06": -0.17, "r²SCAN": -0.16, "PBEsol": -0.17}, "parts_of_PBEsol's_shift_eV": {"initial_state": -0.17, "final_state": 0.0}}, {"atom": "Zr4", "place": "0.1 Å into the amorphous ZrO₂ from interface 2", "bonds_angstrom": {"O169": 1.945, "O225": 1.984, "O212": 2.113, "O70": 2.155, "O213": 2.176, "O214": 2.211}, "iao_charge": 1.66, "Zr 3d shift, eV": {"HSE06": 0.08, "r²SCAN": 0.08, "PBEsol": 0.06}, "parts_of_PBEsol's_shift_eV": {"initial_state": -0.28, "final_state": 0.34}}, {"atom": "Zr21", "place": "0.3 Å into the amorphous ZrO₂ from interface 2", "bonds_angstrom": {"O170": 2.043, "O115": 2.048, "O85": 2.101, "O187": 2.105, "O102": 2.25, "O208": 2.269, "O62": 2.362}, "iao_charge": 1.68, "Zr 3d shift, eV": {"HSE06": 0.77, "r²SCAN": 0.74, "PBEsol": 0.68}, "parts_of_PBEsol's_shift_eV": {"initial_state": 0.54, "final_state": 0.14}}, {"atom": "Zr16", "place": "0.9 Å into the amorphous ZrO₂ from interface 2", "bonds_angstrom": {"O214": 1.977, "O59": 1.994, "O112": 2.026, "O208": 2.105, "O102": 2.161}, "iao_charge": 1.66, "Zr 3d shift, eV": {"HSE06": 0.25, "r²SCAN": 0.23, "PBEsol": 0.21}, "parts_of_PBEsol's_shift_eV": {"initial_state": 0.0, "final_state": 0.21}}, {"atom": "Zr31", "place": "2.1 Å into the amorphous ZrO₂ from interface 2", "bonds_angstrom": {"O105": 2.043, "O115": 2.109, "O187": 2.148, "O223": 2.179, "O103": 2.186, "O89": 2.296, "O203": 2.356, "O85": 2.529}, "iao_charge": 1.62, "Zr 3d shift, eV": {"HSE06": 0.33, "r²SCAN": 0.33, "PBEsol": 0.29}, "parts_of_PBEsol's_shift_eV": {"initial_state": 0.3, "final_state": -0.01}}, {"atom": "Zr32", "place": "2.8 Å into the amorphous ZrO₂ from interface 2", "bonds_angstrom": {"O186": 1.972, "O221": 2.038, "O203": 2.061, "O187": 2.171, "O63": 2.177, "O54": 2.38}, "iao_charge": 1.63, "Zr 3d shift, eV": {"HSE06": 0.21, "r²SCAN": 0.2, "PBEsol": 0.18}, "parts_of_PBEsol's_shift_eV": {"initial_state": 0.15, "final_state": 0.03}}, {"atom": "Zr11", "place": "5.8 Å into the amorphous ZrO₂ from interface 2", "bonds_angstrom": {"O181": 2.001, "O84": 2.059, "O194": 2.111, "O163": 2.128, "O65": 2.263, "O204": 2.302, "O69": 2.613}, "iao_charge": 1.63, "Zr 3d shift, eV": {"HSE06": 0.27, "r²SCAN": 0.25, "PBEsol": 0.24}, "parts_of_PBEsol's_shift_eV": {"initial_state": 0.29, "final_state": -0.05}}], "agreement_of_the_functionals_on_those_shifts": {"margin": 0.1, "all methods": {"on_each_atom's_sign": {"agree": 7, "disagree": 0, "too_close_to_tell": 2}, "on_each_pair's_order": {"agree": 29, "disagree": 0, "too_close_to_tell": 7}}, "r²SCAN against HSE06": {"on_each_atom's_sign": {"agree": 7, "disagree": 0, "too_close_to_tell": 2}, "on_each_pair's_order": {"agree": 30, "disagree": 0, "too_close_to_tell": 6}, "mean_difference": -0.00444, "mean_absolute_difference_as_percent_of_the_mean_size": 5.0, "mean_absolute_difference_in_changes_between_atoms_as_percent_of_their_mean_size": 5.5}, "PBEsol against HSE06": {"on_each_atom's_sign": {"agree": 7, "disagree": 0, "too_close_to_tell": 2}, "on_each_pair's_order": {"agree": 29, "disagree": 0, "too_close_to_tell": 7}, "mean_difference": -0.0211, "mean_absolute_difference_as_percent_of_the_mean_size": 12.8, "mean_absolute_difference_in_changes_between_atoms_as_percent_of_their_mean_size": 11.9}}, "PBEsol's initial-state shifts of all the Zr atoms, with no hole": [{"layer": "amorphous ZrO₂", "bonded_to": "five O", "atoms": 1, "mean_eV": 0.0}, {"layer": "amorphous ZrO₂", "bonded_to": "six O", "atoms": 21, "mean_eV": -0.03, "range_eV": [-0.42, 0.59]}, {"layer": "amorphous ZrO₂", "bonded_to": "seven O", "atoms": 16, "mean_eV": 0.03, "range_eV": [-0.41, 0.58]}, {"layer": "amorphous ZrO₂", "bonded_to": "eight O", "atoms": 2, "mean_eV": 0.42, "range_eV": [0.3, 0.53]}], "median minutes for one hole on 32 CPUs, with each functional starting from the last one's orbitals": {"PBEsol": 3.1, "r²SCAN": 4.3, "HSE06": 22.1}, "run_times": ["single points of the ground state in VASP, in PBEsol, then r²SCAN, then HSE06 (225 atoms): 1,690 s on 32 vCPUs (Intel Xeon).", "single points with a core hole in VASP, in PBEsol, then r²SCAN, then HSE06, 9 runs (225 atoms): 1,570 to 2,826 s each on 32 vCPUs (AMD EPYC, Intel Xeon)."]}